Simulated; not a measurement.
{"reaction": "Ta(N(CH3)2)5 + HCl → Ta(N(CH3)2)4Cl + HN(CH3)2", "what": "Protolysis in the gas: the Cl of HCl takes the place of N(CH3)2 on Ta, and that leaves with its H.", "about": "One reaction of two uncharged molecules in the gas. The first is a precursor for atomic layer or chemical vapour deposition, a fragment of one or the product of its earlier exchanges, and the other a co-reactant, etchant, by-product or radical that it may meet. Such reactions run where doses overlap, and are only analogues of those on a surface. The reaction was listed by rule, so the same pair may react faster in another way, and its molecules may never have been made. Each is taken as a monomer, though some, such as BH3 and many of Al's, dimerise. Formulas show which atoms are joined, and no multiple bonds.", "method": {"program": "PySCF 2.15.1, in Gaussian basis sets with density fitting. Elements beyond Kr have scalar-relativistic core potentials, and lighter ones no relativity.", "search": "The learned potential OrbMol-v2 searched each molecule's shapes, conformers and spins. It sought the path from random guesses with the bonds half made, and by drawing the free molecules together, and followed each saddle down on both sides. Isomers of one complex are taken to interconvert freely.", "structures": "The lowest few forms of each molecule and the lowest path's saddles were relaxed in ωB97X-D3(BJ), in def2-TZVP with def2-SVP on C and H. So were that path's intermediates, and the reactants' complex and the deepest one where the potential binds them by over 34 kJ/mol, in one whole spin. That functional also gave the harmonic vibrations (by finite differences), the dipoles, the Mayer bond orders and the Hirshfeld charges, whose free atoms are spherical, spin-restricted Hartree–Fock ones.", "energies": "Single points on those structures in def2-TZVPD, with no counterpoise correction. ωB97M-V is the main method, and each molecule has the spin that is lowest in it. Open shells are unrestricted, and so is a singlet saddle, pair's complex or molecule with a partly filled d shell, where ωB97X-D3(BJ) finds that lower. Those states were tested for stability only in that functional, from which the others start. The d⁰ molecules of Cr, Ru and Os were tested too, unless a doubt says otherwise, but are taken as open shells only where all four functionals prefer that by 8 kJ/mol or more, since exact exchange favours it. Other singlet molecules are restricted and untested. r²SCAN has no exact exchange, and usually puts barriers too low. Spin–orbit coupling is left out, but for the levels of free O, OH and halogen atoms, which are from separate first-order PBE0 runs in our DFT code.", "thermal_terms": "Ideal gases at 1 bar, of rigid rotors with unscaled harmonic vibrations, each in one conformer. The entropy of modes under about 100 cm⁻¹ is damped by Grimme's formula. All the methods share these terms."}, "known_errors": ["Against measurements on small molecules, ωB97M-V missed three of our five marks. Its reaction enthalpies are off by 7 kJ/mol on average (8%) in 27 cases with no transition metal, which passed, and by 20 (24%) in 14 with one, which missed. Its 16 rates of abstraction are off threefold on average, which passed. Its 12 other rates are off twentyfold, and their changes between like cases by 106%, which missed. The worst are its only two of transition metals: Ti(NMe2)4 with NH3 is ten million times too slow, for no known reason, and Fe(CO)4 with H2, which changes spin, 20,000 times too fast. Its 20 activation energies are off by 7 kJ/mol (42%), which missed. In that order CCSD(T), which lacks that Ti case, is off by 6%, 16%, elevenfold, eightfold and 21%. Four more cases have no calculated rate. Nearly all the rates are of silanes and germanes, and none is of Mo, W, Ru, Rh or Ir, nor of an exchange between centres, a silylation, an addition to an oxo or a transfer of O.", "In 47 random cases with a rate, most of them small, a separate search from other random starts gave one over ten times higher in 1 (2%), by 300,000 times, and over ten times lower in 2.", "DFT refines only the potential's lowest saddle for a stage, unless that fails. "], "molecules": {"Ta(N(CH3)2)5": {"spin": "singlet", "reacting_bonds": ["Ta–N 2.02 Å, order 1.10"], "charges_e": ["Ta +0.73"], "dipole_D": 0.64, "symmetry_number": 2}, "HCl": {"spin": "singlet", "reacting_bonds": ["H–Cl 1.28 Å, order 0.99"], "dipole_D": 1.26, "symmetry_number": 1}, "Ta(N(CH3)2)4Cl": {"spin": "singlet", "reacting_bonds": ["Ta–Cl 2.46 Å, order 0.92"], "charges_e": ["Ta +0.70"], "dipole_D": 3.77, "symmetry_number": 1}, "HN(CH3)2": {"spin": "singlet", "reacting_bonds": ["H–N 1.01 Å, order 0.98"], "dipole_D": 1.07, "symmetry_number": 1}}, "reaction_enthalpy_at_298_K_kJ_mol": {"ωB97M-V": -93.6, "PW6B95-D3(BJ)": -94.4, "PBE0-D3(BJ)": -101.3, "r²SCAN-D4": -98.0, "range": "7.7 kJ/mol, 8% of their mean size", "signs": "agree"}, "of_which_zero_point_kJ_mol": 10.9, "reaction_entropy_at_298_K_J_mol_K": 62.7, "ωB97M-V_reaction_free_energy_at_1_bar_kJ_mol": {"100 °C": -116.4, "200 °C": -121.5, "300 °C": -126.2, "400 °C": -130.7}, "paths": [{"whole_spin": "singlet", "tries": 124, "path": "The lowest found, which DFT didn't confirm whole, so it has no rate. A lower one may exist.", "stages": [{"no_barrier": "On the potential the free reactants can fall together into an intermediate with no barrier. ωB97X-D3(BJ) single points at 21 places on that approach, from +6 to -84 kJ/mol over those molecules in their lowest spins, show none over 4 kJ/mol, though one between two of them wouldn't show, and that functional and basis tend to bind more than ωB97M-V does."}, {"no_saddle_in_DFT": "The potential has one between an intermediate and the products' complex. Its run crashed, or ran out of time or memory."}], "lowest_complexes_found": [{"what": "the products' complex", "enthalpy_over_the_free_reactants_at_298_K_kJ_mol": {"ωB97M-V": -153.8, "PW6B95-D3(BJ)": -155.7, "PBE0-D3(BJ)": -146.1, "r²SCAN-D4": -147.8, "range": "9.6 kJ/mol, 6% of their mean size", "signs": "agree"}, "entropy_at_298_K_J_mol_K": -163.6, "parting": ["Ta–N 2.45 Å, order 0.30", "H–Cl 2.49 Å, order 0.03"], "forming": ["Ta–Cl 2.50 Å, order 0.87", "H–N 1.02 Å, order 0.93"], "charge_on_the_first_reactants_atoms_e": 0.17}, {"what": "an intermediate that of the reacting bonds has only the old Ta–N and the new H–N", "enthalpy_over_the_free_reactants_at_298_K_kJ_mol": {"ωB97M-V": -78.4, "PW6B95-D3(BJ)": -71.4, "PBE0-D3(BJ)": -87.2, "r²SCAN-D4": -82.1, "range": "15.8 kJ/mol, 20% of their mean size", "signs": "agree"}, "entropy_at_298_K_J_mol_K": -131.7, "parting": ["Ta–N 2.30 Å, order 0.51", "H–Cl 1.94 Å, order 0.40"], "forming": ["Ta–Cl 4.62 Å, order 0.00", "H–N 1.06 Å, order 0.77"], "charge_on_the_first_reactants_atoms_e": 0.5}]}], "run_times": ["search over shapes, conformers and spins, with the learned potential OrbMol-v2, 2 runs (38 to 46 atoms): 142 to 223 s each on 16 vCPUs (Intel Xeon).", "ωB97X-D3(BJ) relaxations and vibrations, and single points in four functionals, in PySCF, 2 runs (38 to 46 atoms): 5,223 to 8,512 s each on 32 vCPUs (AMD EPYC).", "search over shapes, conformers and spins, with the learned potential OrbMol-v2, 2 runs (2 to 10 atoms): 10 to 25 s each on 4 vCPUs (AMD EPYC).", "ωB97X-D3(BJ) relaxations and vibrations, and single points in four functionals, in PySCF, 2 runs (2 to 10 atoms): 8 to 95 s each on 4 vCPUs (AMD EPYC).", "search for a reaction's path, with the learned potential OrbMol-v2 (48 atoms): 5,923 s on 16 vCPUs (AMD EPYC).", "ωB97X-D3(BJ) single points along a path, in PySCF (48 atoms): 1,489 s on 32 vCPUs (AMD EPYC).", "a saddle search in PySCF, with no result as it passed its time limit: 60,004 s on 32 vCPUs (AMD EPYC).", "a saddle search in PySCF, with no result as it passed its time limit: 60,004 s on 60 vCPUs (AMD EPYC).", "ωB97X-D3(BJ) relaxation of a complex, its vibrations, and single points in four functionals, in PySCF, 2 runs (48 atoms): 13,286 to 17,980 s each on 32 vCPUs (AMD EPYC)."]}